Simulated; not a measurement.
{"material": "Fm-3m LaMg₃(110) on R3c BiAlO₃(11-20)", "family": "metals on semiconductors and insulators", "design": {"substrate": "BiAlO3", "film": "LaMg3", "fit": 1}, "method": "One abrupt interface between two stoichiometric slabs in vacuum, at 0 K, with the film strained to the substrate. Indices are on the axes of each space group's standard setting. Each crystal was relaxed beforehand in r²SCAN+rVV10 in VASP. The learned potential PET-MAD ranked its faces and endings, and with D3 chose the arrangement, and but for magnetic metals and some other magnets set the film's thinning and inner displacements and each slab's far face, which DFT holds as they are. r²SCAN+rVV10 in our DFT code (PAW, 480 eV, dipole correction) relaxed up to 6 Å on each side of the interface, and the same atoms of each slab alone, for up to three pairs of endings. The values are those of the pair with the highest work of separation less the cost of its two cuts, which is the potential's. Band edges are those of the unstrained bulk crystals in HSE06, plus any spin–orbit shift, lined up by the atoms' potentials in each slab's middle, and followed to the interface along any field there. The spin–orbit shifts of BiAlO₃ are HSE06's own, on that build. They're how far the whole zone's edges move, against the mean potential, when the coupling is turned on.", "check_against_measurements": {"summary": "The barriers were compared with published measurements on 249 pairs, whatever face was measured and with a pair's two barriers related by its measured gap, and were 0.45 eV off for electrons and 0.53 for holes (root mean square), with the largest misses on wide gaps. Their differences between two substrates under one metal beat predicting none, though for electrons only narrowly without the gaps of over 5 eV, but those between two metals on one substrate didn't: they were 0.44 eV off against 0.38, though 70% of those measured at 0.2 eV or more had the right sign. The works were compared with those of 62 pairs, mostly from liquid drops on ceramics or glass and then raised by 28% (the median by which the solid metals' calculated surface energies exceed their liquids' measured surface tensions), and were 0.76 J/m² too high on average, most of all on nitrides, SiC and diamond, and their differences were worse than predicting none (1.04 against 0.54 J/m²). The dipole is unchecked. Where two metals' barriers were calculated to differ by 0.65 eV or more, the measured difference was typically a third of that, so a ranking of metals is the calculation's, and may not hold in real contacts. The 25 electron barriers that were calculated at 0.6 eV or less, with 1.5 eV or more for holes, were 0.5 eV too low on average. About a fifth of the library was added after this comparison: most of its magnets, ordered alloys and semimetals, every crystal of over 24 atoms, and those with Pr, Nd or a noble gas. Eleven electron barriers with those metals, seven of them Cr's, were then 0.77 eV off, or 0.43 without Cr on BN, which was 2.2 eV too low. Three more were stopped unfinished.", "properties": {"electron barrier": {"bar": "missed, with an error in a change of substrate of 0.63 eV, against a bar of 0.40 and 1.31 for predicting no change", "least_change_taken_as_resolved": "0.65 eV"}, "hole barrier": {"bar": "missed, with an error in a change of substrate of 0.80 eV, against a bar of 0.40 and 1.71 for predicting no change", "least_change_taken_as_resolved": "0.8 eV"}}, "failed": {"a barrier's change between two metals on one substrate": "an error of 0.44 eV, against a bar of 0.40 and 0.38 for predicting no change", "work of separation": "an error in a change of 1.04 J/m², against a bar of 0.45 and 0.54 for predicting no change"}}, "known_limit": "Against measurements of liquid metals on crystals with a gap, this method's works of separation did worse than predicting no change. They are those of ideal, clean faces, and can be many times the measured ones, above all on diamond, SiC and nitrides. Our DFT code often warns that a k-mesh, which is shifted off Γ, lacks the crystal's symmetry. For 107 bulk crystals with that warning, the HSE06 gaps were within 0.1 eV of VASP's. Its effect on the slabs is untested.", "warnings": ["Nothing tests how far the two crystals would react in time, or whether this interface could be grown. Other faces, endings or oxygen contents can give very different values."], "caution": "Some of these results are doubtful; see the notes after them.", "substrate": {"formula": "BiAlO3", "space_group": "R3c", "lattice_lengths_A": [5.351, 5.351, 13.242], "face": "(11-20)", "cells_in_the_ending": 1, "outer_planes_before_relaxing": "O₂, Bi₂Al₂O at 1.4 Å, O at 1.7 Å, O₄ at 2.8 Å (the cut goes through a plane of O₄, and leaves it partly filled, with O₂)", "on_the_relaxed_bare_face": "each element's outermost atom lies at a depth of 0.0 Å for O, 0.8 Å for Bi and 1.4 Å for Al", "hse06_gap_eV": 3.56, "r2scan_rvv10_gap_without_spin_orbit_coupling_eV": 3.33, "spin_orbit_coupling_included": true, "bare_ionisation_energy_eV": null, "bare_electron_affinity_eV": null}, "film": {"formula": "LaMg3", "space_group": "Fm-3m", "lattice_lengths_A": [7.47, 7.47, 7.47], "face": "(110)", "cells_in_the_ending": 1, "outer_planes_before_relaxing": "LaMg₃, LaMg₃ at 2.6 Å", "on_the_relaxed_bare_face": "each element's outermost atom lies at a depth of 0.0 Å for Mg and 0.2 Å for La", "note": "The lattice lengths are the unstrained crystal's, and the bare levels the strained film's.", "bare_work_function_eV": 3.57}, "fit": "1 cell of LaMg₃(110) on 1 of BiAlO₃(11-20), with [1-10] along [1-10-1], in 40.9 Å² and 90 atoms; the film is strained by +2.4% and +1.3% in the plane and −1.0% along its normal", "values": {"electron_barrier_eV": 0.25, "hole_barrier_eV": 3.3, "work_of_separation_J_per_m2": null, "shortest_distance_across_A": 2.04, "interface_dipole_eV": null}, "standard_errors": {"work_of_separation_J_per_m2": null, "electron_barrier_eV": 0.08, "hole_barrier_eV": 0.08, "interface_dipole_eV": null}, "definitions": {"electron_barrier_eV": "The substrate's conduction edge less the Fermi level.", "hole_barrier_eV": "The Fermi level less the substrate's valence edge.", "work_of_separation_J_per_m2": "The energy to part the interface into two relaxed slabs, with the film still strained.", "shortest_distance_across_A": "The shortest distance between an atom of the substrate and one of the film.", "interface_dipole_eV": "How far joining raises the film's levels against the substrate's, from where a common vacuum level puts them.", "standard_errors": "Rough allowances for tied endings, a field in a slab, charge in r²SCAN's bands or a semimetal's gap on the k-mesh. They aren't statistical, and leave out the method's own error."}, "search": ["BiAlO₃ ends, before relaxing and in one cell of its face, in O₂, Bi₂Al₂O at 1.4 Å, O at 1.7 Å, O₄ at 2.8 Å (the cut goes through a plane of O₄, and leaves it partly filled, with O₂)", "LaMg₃ ends, before relaxing and in one cell of its face, in LaMg₃, LaMg₃ at 2.6 Å"], "other_endings": null, "bonding": "shortest distance across 2.04 Å (Mg–O, the film's atom first); contacts within 1.17 times their covalent radii and 0.7 Å of both atoms' shortest: Mg–O 12.2 per nm² at 2.04–2.11 Å, La–O 7.3 per nm² at 2.34–2.58 Å", "structure": {"cell_A": [[5.388, 0.0, 0.0], [0.073, 7.593, 0.0], [0.0, 0.0, 44.8]], "symbols": "O O O Bi Bi Al Al O O O O O O Bi Bi Al Al O O O O O O Bi Bi Al Al O O O O O O Bi Bi Al Al O O O O O O Bi Bi Al Al O O O O O O Bi Bi Al Al O O O O O O Bi Bi Al Al O O O La Mg Mg Mg La Mg Mg Mg La Mg Mg Mg La Mg Mg Mg La Mg Mg Mg", "substrate_atoms": 70, "positions_from_the_learned_potential_A": [[1.52, 5.85, 7.24], [2.09, 2.39, 7.06], [3.32, 0.11, 7.92], [0.17, 0.0, 8.3], [0.89, 3.89, 7.85], [2.9, 6.04, 8.5], [3.02, 1.84, 8.45], [2.83, 4.23, 8.76], [4.53, 1.93, 9.44], [1.7, 6.45, 9.77], [4.52, 6.17, 9.56], [1.82, 1.91, 9.82], [0.56, 4.07, 10.76], [2.76, 3.93, 11.06], [2.68, 0.22, 11.2], [0.26, 2.15, 10.93], [0.34, 5.93, 11.02], [0.4, 0.29, 11.37], [1.91, 5.86, 12.25], [4.4, 2.4, 12.31], [1.73, 2.33, 12.41], [4.62, 5.86, 12.53], [3.15, 0.26, 13.51], [0.06, 0.04, 13.72], [0.1, 3.84, 13.72], [3.06, 5.91, 13.72], [3.02, 2.12, 13.72], [3.19, 4.06, 13.94], [4.58, 2.07, 14.91], [1.71, 6.17, 15.0], [4.41, 6.17, 15.12], [1.89, 2.07, 15.21], [0.5, 4.06, 16.18], [2.79, 3.84, 16.4], [2.76, 0.04, 16.4], [0.33, 2.12, 16.4], [0.37, 5.91, 16.4], [0.46, 0.26, 16.61], [1.92, 5.86, 17.59], [4.37, 2.37, 17.67], [1.68, 2.37, 17.8], [4.62, 5.86, 17.88], [3.15, 0.26, 18.86], [0.06, 0.04, 19.07], [0.1, 3.84, 19.07], [3.06, 5.91, 19.07], [3.02, 2.12, 19.07], [3.19, 4.06, 19.29], [4.56, 2.09, 20.3], [1.78, 6.11, 20.42], [4.42, 6.15, 20.48], [1.89, 2.08, 20.56], [0.51, 4.07, 21.65], [2.8, 3.92, 21.64], [2.71, 0.09, 21.68], [0.34, 2.07, 21.77], [0.34, 6.0, 21.81], [0.5, 0.25, 21.84], [1.87, 5.86, 23.05], [4.42, 2.37, 23.09], [1.74, 2.35, 23.14], [4.54, 5.77, 23.23], [3.26, 0.26, 24.55], [0.16, 0.33, 25.04], [0.18, 3.99, 24.14], [3.08, 5.92, 24.36], [3.04, 2.16, 24.36], [3.37, 4.03, 24.69], [2.48, 5.87, 26.13], [2.39, 2.23, 26.13], [2.9, 0.3, 37.56], [2.94, 4.1, 37.42], [0.27, 5.95, 37.74], [0.22, 2.25, 37.73], [0.25, 4.11, 35.09], [0.21, 0.3, 35.06], [2.94, 2.23, 34.99], [2.95, 5.98, 34.99], [2.91, 0.31, 32.45], [2.95, 4.11, 32.45], [0.28, 6.04, 32.45], [0.22, 2.17, 32.45], [0.16, 4.1, 29.92], [0.24, 0.3, 29.84], [2.85, 2.3, 29.85], [2.86, 5.9, 29.87], [3.16, 0.26, 27.12], [3.2, 4.05, 26.74], [0.68, 5.77, 27.08], [0.61, 2.41, 27.1]], "relaxed_positions_A": [[1.52, 5.85, 7.24], [2.09, 2.39, 7.06], [3.32, 0.11, 7.92], [0.17, 0.0, 8.3], [0.89, 3.89, 7.85], [2.9, 6.04, 8.5], [3.02, 1.84, 8.45], [2.83, 4.23, 8.76], [4.53, 1.93, 9.44], [1.7, 6.45, 9.77], [4.52, 6.17, 9.56], [1.82, 1.91, 9.82], [0.56, 4.07, 10.76], [2.76, 3.93, 11.06], [2.68, 0.22, 11.2], [0.26, 2.15, 10.93], [0.34, 5.93, 11.02], [0.4, 0.29, 11.37], [1.91, 5.86, 12.25], [4.4, 2.4, 12.31], [1.73, 2.33, 12.41], [4.62, 5.86, 12.53], [3.15, 0.26, 13.51], [0.06, 0.04, 13.72], [0.1, 3.84, 13.72], [3.06, 5.91, 13.72], [3.02, 2.12, 13.72], [3.19, 4.06, 13.94], [4.58, 2.07, 14.91], [1.71, 6.17, 15.0], [4.41, 6.17, 15.12], [1.89, 2.07, 15.21], [0.5, 4.06, 16.18], [2.79, 3.84, 16.4], [2.76, 0.04, 16.4], [0.33, 2.12, 16.4], [0.37, 5.91, 16.4], [0.46, 0.26, 16.61], [1.92, 5.86, 17.59], [4.37, 2.37, 17.67], [1.68, 2.37, 17.8], [4.62, 5.86, 17.88], [3.15, 0.26, 18.86], [0.06, 0.04, 19.07], [0.1, 3.84, 19.07], [3.06, 5.91, 19.07], [3.02, 2.12, 19.07], [3.19, 4.06, 19.29], [4.58, 2.08, 20.25], [1.75, 6.14, 20.37], [4.41, 6.17, 20.46], [1.9, 2.06, 20.55], [0.49, 4.07, 21.53], [2.76, 3.9, 21.68], [2.66, 0.08, 21.69], [0.29, 2.09, 21.78], [0.29, 5.96, 21.82], [0.46, 0.26, 21.83], [1.83, 5.84, 23.0], [4.35, 2.38, 23.06], [1.69, 2.37, 23.11], [4.49, 5.75, 23.22], [3.22, 0.26, 24.5], [0.14, 0.31, 24.98], [0.11, 3.97, 24.34], [3.03, 5.91, 24.33], [2.98, 2.15, 24.33], [3.3, 4.02, 24.68], [2.39, 5.89, 26.07], [2.31, 2.21, 26.08], [2.88, 0.29, 37.57], [2.92, 4.09, 37.44], [0.25, 5.94, 37.75], [0.2, 2.24, 37.75], [0.23, 4.1, 35.1], [0.2, 0.29, 35.08], [2.92, 2.22, 35.01], [2.93, 5.97, 35.01], [2.89, 0.3, 32.47], [2.93, 4.09, 32.47], [0.26, 6.03, 32.47], [0.21, 2.16, 32.47], [0.12, 4.1, 29.9], [0.21, 0.29, 29.79], [2.83, 2.25, 29.83], [2.83, 5.93, 29.85], [3.14, 0.26, 27.08], [3.11, 4.04, 26.74], [0.64, 5.79, 27.12], [0.58, 2.35, 27.16]], "largest_force_eV_per_A": 0.055}, "notes_on_the_results": {"warnings": ["BiAlO₃'s bare levels, and so the dipole, are those of its partly filled plane, and may be far from a real surface's. So may the line-up, where the crystals hardly bond.", "The crystals have begun to react or mix, and the values include that. These atoms have lost at least half of their shortest bonds to their own crystal, and are bonded to the other: 1 Bi of BiAlO₃ (from O to Mg).", "The comparison with measurements had no search of the whole zone, and took every spin–orbit shift from r²SCAN, so it doesn't test how the edges of BiAlO₃ are found here.", "Another pair of endings ties with the first, in this ranking or in the potential's alone, so its values could have come first."], "why_null": "Values of bare_ionisation_energy_eV, bare_electron_affinity_eV, work_of_separation_J_per_m2, interface_dipole_eV and other_endings that aren't known to be sound are left out."}, "run_times": ["structure search with the learned potential PET-MAD and D3 (90 atoms): 428 s on 16 vCPUs (Intel Xeon).", "r²SCAN+rVV10 potentials and edges of a bulk crystal in our DFT code (10 atoms): 5 s on 16 vCPUs (AMD EPYC).", "HSE06 band edges of a bulk crystal in our DFT code (10 atoms): 10 s on 16 vCPUs (AMD EPYC).", "r²SCAN+rVV10 relaxation of a slab in our DFT code, 7 runs (20 to 90 atoms): 20 to 408 s each on 16 vCPUs (AMD EPYC, Intel Xeon).", "r²SCAN+rVV10 single point of a slab in our DFT code, 7 runs (20 to 90 atoms): 13 to 261 s each on 16 vCPUs (AMD EPYC, Intel Xeon).", "HSE06 band edges of BiAlO₃, at listed points and over the zone, in our DFT code (10 atoms): 27 s on 16 vCPUs (AMD EPYC).", "HSE06 band edges of BiAlO₃ over the zone, without and with spin–orbit coupling, each started from r²SCAN, in our DFT code (10 atoms): 549 s on 16 vCPUs (Intel Xeon)."]}